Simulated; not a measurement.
{"formula": "FrYZnTe3", "space_group": "Cmcm", "property": "Bader charges", "method": {"name": "r²SCAN+rVV10, with Bader's analysis of the density", "program": "our DFT code", "known_error": "In our tests on over 100 crystals, our DFT code's and VASP's mean charges of an element differed by 0.01 e in the median, and by about 0.3 e at most, in perchlorates, where our DFT code's match a calculation with all the electrons."}, "notes": ["Sites are numbered by element in the order of the structure's list, and are given only where an element's atoms differ by 0.05 e or more.", "A Bader charge is not an oxidation state: in a salt it's usually smaller, and in an alloy it also counts how the atoms share the space.", "Our own script averages the atoms' charges, and gives any maximum of the density on a bond between two like atoms of a non-metal or metalloid to those atoms.", "The values leave out spin–orbit coupling.", "The remaining notes are on the crystal's structure and ground state.", "Nearly all the compounds of Fr from which the hull is built are copies of like elements' compounds, so a missing competing phase is likelier than usual.", "The gap in r²SCAN+rVV10 is typically 20 to 30% too narrow, by our tests.", "With spin–orbit coupling a gap in r²SCAN+rVV10 is usually too narrow, so it needn't be nearer the real one than the gap without."], "structure": {"cell": {"a": 4.389, "b": 17.078, "c": 11.652}, "sites": [["Fr", "4c", 0, 0.2567, 0.25], ["Y", "4a", 0, 0, 0], ["Zn", "4c", 0, 0.5402, 0.25], ["Te", "4c", 0, 0.9438, 0.25], ["Te", "8f", 0, 0.3793, 0.557]], "relaxed_in": "r²SCAN+rVV10", "starting_structure": "a guess, made by putting other elements into another crystal's structure, with its cell estimated from like compounds, by learned potentials and a fit to DFT's volumes"}, "values": {"mean_charges_e": {"Fr": 0.79, "Y": 1.87, "Zn": 0.53, "Te": -1.07}, "charges_of_unlike_sites_e": {"Te1": -1.02, "Te2": -1.09}, "mean_basin_volumes_Å3": {"Fr": 43.6, "Y": 16.2, "Zn": 16.5, "Te": 47.3}}, "ground_state": {"method": "r²SCAN+rVV10", "program": "our DFT code", "energy_above_hull_meV_per_atom": 0, "magnetic_order": "none"}, "run_times": {"this_property": ["Our DFT code, r²SCAN+rVV10 single point with Bader charges (12 atoms, 120 k-points): 60 s on 4 vCPUs (Intel Xeon)."]}}